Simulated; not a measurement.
{"series": "Pairs of an interstitial H with a defect on a site of Ge in SiGe ordered as zinc blende, at the charge 0", "what_changes": "the partner", "about": "These values are gathered from the members' own records, and the series may have further members that aren't given here. A pair of members is compared in the methods that have both. The methods disagree on it if two put it in opposite orders, each by more than any stated margin, and it's otherwise too close to tell if one is within that margin. Signs are counted likewise. A percentage is null where the mean size is within the margin. Agreement between methods doesn't show that they're right.", "quantities": [{"quantity": "the relaxation volume, in Å³", "methods_and_checks": ["Plane-wave PAW DFT, from supercells' stresses, with each method on its own lattice. Against measurements, and as a share of their mean size, HSE06 missed the volumes of 12 dopants in Si, Ge, GaAs and diamond by 20% on average, the pressure shifts of 16 levels in Si, Ge, GaAs and InP by 19%, and the traceless dipoles of 6 defects in Si and diamond by 26%, with every clear sign right. Most of those levels' shifts are largely the band's own. No other host was checked, and so no oxide or nitride."], "members": [{"member": "B on a site of Ge", "HSE06": -10.1, "DD-r²SCAN": -9.7, "r²SCAN": -9.8}, {"member": "P on a site of Ge", "HSE06": -0.5, "DD-r²SCAN": 0.0, "r²SCAN": -0.1}], "agreement": {"margin": 0.7, "all methods": {"on_each_member's_sign": {"agree": 1, "disagree": 0, "too_close_to_tell": 1}, "on_each_pair's_order": {"agree": 1, "disagree": 0}}, "DD-r²SCAN against HSE06": {"on_each_member's_sign": {"agree": 1, "disagree": 0, "too_close_to_tell": 1}, "on_each_pair's_order": {"agree": 1, "disagree": 0}, "mean_difference": 0.45, "mean_absolute_difference_as_percent_of_the_mean_size": 8.5, "mean_absolute_difference_in_changes_between_members_as_percent_of_their_mean_size": 1.0}, "r²SCAN against HSE06": {"on_each_member's_sign": {"agree": 1, "disagree": 0, "too_close_to_tell": 1}, "on_each_pair's_order": {"agree": 1, "disagree": 0}, "mean_difference": 0.35, "mean_absolute_difference_as_percent_of_the_mean_size": 6.6, "mean_absolute_difference_in_changes_between_members_as_percent_of_their_mean_size": 1.0}}}]}